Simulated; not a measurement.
{"material": "P6₃/mmc Zn(0001) on Pnma YF₃(010)", "family": "metals on semiconductors and insulators", "design": {"substrate": "YF3", "film": "Zn", "fit": 1}, "method": "One abrupt interface between two stoichiometric slabs in vacuum, at 0 K, with the film strained to the substrate. Indices are on the axes of each space group's standard setting. Each crystal was relaxed beforehand in r²SCAN+rVV10 in VASP. The learned potential PET-MAD ranked its faces and endings, and with D3 chose the arrangement, and but for magnetic metals and some other magnets set the film's thinning and inner displacements and each slab's far face, which DFT holds as they are. r²SCAN+rVV10 in our DFT code (PAW, 480 eV, dipole correction) relaxed up to 6 Å on each side of the interface, and the same atoms of each slab alone, for up to three pairs of endings. The values are those of the pair with the highest work of separation less the cost of its two cuts, which is the potential's less what the bare slabs gain in DFT. Band edges are those of the unstrained bulk crystals in HSE06, plus any spin–orbit shift from r²SCAN in VASP, lined up by the atoms' potentials in each slab's middle, and followed to the interface along any field there.", "check_against_measurements": {"summary": "The barriers were compared with published measurements on 249 pairs, whatever face was measured and with a pair's two barriers related by its measured gap, and were 0.45 eV off for electrons and 0.53 for holes (root mean square), with the largest misses on wide gaps. Their differences between two substrates under one metal beat predicting none, though for electrons only narrowly without the gaps of over 5 eV, but those between two metals on one substrate didn't: they were 0.44 eV off against 0.38, though 70% of those measured at 0.2 eV or more had the right sign. The works were compared with those of 62 pairs, mostly from liquid drops on ceramics or glass and then raised by 28% (the median by which the solid metals' calculated surface energies exceed their liquids' measured surface tensions), and were 0.76 J/m² too high on average, most of all on nitrides, SiC and diamond, and their differences were worse than predicting none (1.04 against 0.54 J/m²). The dipole is unchecked. Where two metals' barriers were calculated to differ by 0.65 eV or more, the measured difference was typically a third of that, so a ranking of metals is the calculation's, and may not hold in real contacts. The 25 electron barriers that were calculated at 0.6 eV or less, with 1.5 eV or more for holes, were 0.5 eV too low on average. About a fifth of the library was added after this comparison: most of its magnets, ordered alloys and semimetals, every crystal of over 24 atoms, and those with Pr, Nd or a noble gas. Eleven electron barriers with those metals, seven of them Cr's, were then 0.77 eV off, or 0.43 without Cr on BN, which was 2.2 eV too low. Three more were stopped unfinished.", "properties": {"electron barrier": {"bar": "missed, with an error in a change of substrate of 0.63 eV, against a bar of 0.40 and 1.31 for predicting no change", "least_change_taken_as_resolved": "0.65 eV"}, "hole barrier": {"bar": "missed, with an error in a change of substrate of 0.80 eV, against a bar of 0.40 and 1.71 for predicting no change", "least_change_taken_as_resolved": "0.8 eV"}}, "failed": {"a barrier's change between two metals on one substrate": "an error of 0.44 eV, against a bar of 0.40 and 0.38 for predicting no change", "work of separation": "an error in a change of 1.04 J/m², against a bar of 0.45 and 0.54 for predicting no change"}}, "warnings": ["Nothing tests how far the two crystals would react in time, or whether this interface could be grown. Other faces, endings or oxygen contents can give very different values."], "caution": "Some of these results are doubtful; see the notes after them.", "substrate": {"formula": "YF3", "space_group": "Pnma", "lattice_lengths_A": [6.37, 6.835, 4.34], "face": "(010)", "cells_in_the_ending": 1, "outer_planes_before_relaxing": "F₂, Y₂F₂ at 1.3 Å, F₂ at 2.6 Å", "on_the_relaxed_bare_face": "each element's outermost atom lies at a depth of 0.0 Å for F and 1.3 Å for Y", "hse06_gap_eV": 10.31, "r2scan_rvv10_gap_without_spin_orbit_coupling_eV": 8.72, "spin_orbit_coupling_included": true, "bare_ionisation_energy_eV": 10.79, "bare_electron_affinity_eV": 0.48}, "film": {"formula": "Zn", "space_group": "P6_3/mmc", "lattice_lengths_A": [2.628, 2.628, 4.727], "face": "(0001)", "cells_in_the_ending": 1, "outer_planes_before_relaxing": "Zn, Zn at 2.4 Å", "note": "The lattice lengths are the unstrained crystal's, and the bare levels the strained film's.", "bare_work_function_eV": 4.23}, "fit": "10 cells of Zn(0001) on 2 of YF₃(010), with [1-100] along [001], in 55.3 Å² and 146 atoms; the film is strained by −3.0% and −4.7% in the plane and +8.2% along its normal", "values": {"electron_barrier_eV": 3.38, "hole_barrier_eV": 6.93, "work_of_separation_J_per_m2": 0.31, "shortest_distance_across_A": 2.66, "interface_dipole_eV": 0.36}, "standard_errors": {}, "definitions": {"electron_barrier_eV": "The substrate's conduction edge less the Fermi level.", "hole_barrier_eV": "The Fermi level less the substrate's valence edge.", "work_of_separation_J_per_m2": "The energy to part the interface into two relaxed slabs, with the film still strained.", "shortest_distance_across_A": "The shortest distance between an atom of the substrate and one of the film.", "interface_dipole_eV": "How far joining raises the film's levels against the substrate's, from where a common vacuum level puts them."}, "search": ["the learned potential PET-MAD, with D3's dispersion, relaxed 32 placings, and has a work of separation of 0.52 J/m² for this one", "YF₃ ends, before relaxing and in one cell of its face, in F₂, Y₂F₂ at 1.3 Å, F₂ at 2.6 Å", "Zn ends, before relaxing and in one cell of its face, in Zn, Zn at 2.4 Å"], "other_endings": [], "bonding": "shortest distance across 2.66 Å (Zn–F, the film's atom first); contacts within 1.17 times their covalent radii and 0.7 Å of both atoms' shortest: none", "structure": {"cell_A": [[4.34, 0.0, 0.0], [0.0, 12.739, 0.0], [0.0, 0.0, 46.08]], "symbols": "F F Y Y F F F F F F Y Y F F F F F F Y Y F F F F F F Y Y F F F F F F Y Y F F F F F F Y Y F F F F F F Y Y F F F F F F Y Y F F F F F F Y Y F F F F F F Y Y F F F F F F Y Y F F F F F F Y Y F F F F Zn Zn Zn Zn Zn Zn Zn Zn Zn Zn Zn Zn Zn Zn Zn Zn Zn Zn Zn Zn Zn Zn Zn Zn Zn Zn Zn Zn Zn Zn Zn Zn Zn Zn Zn Zn Zn Zn Zn Zn Zn Zn Zn Zn Zn Zn Zn Zn Zn Zn", "substrate_atoms": 96, "positions_from_the_learned_potential_A": [[2.77, 4.19, 6.78], [3.74, 1.01, 6.78], [4.0, 5.56, 8.05], [2.51, 2.38, 8.05], [0.45, 3.32, 8.01], [1.73, 0.13, 8.01], [3.79, 1.05, 9.37], [2.72, 4.24, 9.37], [0.52, 5.33, 10.2], [1.65, 2.14, 10.2], [0.27, 0.84, 11.49], [1.89, 4.02, 11.49], [3.97, 3.05, 11.5], [2.54, 6.23, 11.5], [1.66, 2.13, 12.78], [0.51, 5.31, 12.78], [2.68, 4.24, 13.65], [3.83, 1.06, 13.65], [4.07, 5.54, 14.92], [2.44, 2.35, 14.92], [0.37, 3.32, 14.92], [1.8, 0.13, 14.92], [3.83, 1.06, 16.2], [2.68, 4.24, 16.2], [0.51, 5.31, 17.06], [1.66, 2.13, 17.06], [0.27, 0.83, 18.34], [1.9, 4.02, 18.34], [3.97, 3.05, 18.34], [2.54, 6.24, 18.34], [1.66, 2.13, 19.62], [0.51, 5.31, 19.62], [2.68, 4.24, 20.48], [3.83, 1.06, 20.48], [4.07, 5.52, 21.73], [2.44, 2.34, 21.73], [0.37, 3.31, 21.78], [1.8, 0.13, 21.78], [3.82, 1.04, 23.07], [2.69, 4.22, 23.07], [0.54, 5.31, 23.9], [1.64, 2.13, 23.92], [0.3, 0.83, 25.17], [1.87, 4.01, 25.18], [3.92, 3.05, 25.28], [2.6, 6.24, 25.25], [1.62, 2.17, 26.48], [0.57, 5.35, 26.46], [2.77, 10.56, 6.78], [3.74, 7.38, 6.78], [4.0, 11.93, 8.05], [2.51, 8.74, 8.05], [0.45, 9.69, 8.01], [1.73, 6.5, 8.01], [3.79, 7.42, 9.37], [2.72, 10.61, 9.37], [0.52, 11.7, 10.2], [1.65, 8.51, 10.2], [0.27, 7.21, 11.49], [1.89, 10.39, 11.49], [3.97, 9.42, 11.5], [2.54, 12.6, 11.5], [1.66, 8.5, 12.78], [0.51, 11.68, 12.78], [2.68, 10.61, 13.65], [3.83, 7.43, 13.65], [4.07, 11.91, 14.92], [2.44, 8.72, 14.92], [0.37, 9.69, 14.92], [1.8, 6.5, 14.92], [3.83, 7.43, 16.2], [2.68, 10.61, 16.2], [0.51, 11.68, 17.06], [1.66, 8.5, 17.06], [0.27, 7.2, 18.34], [1.9, 10.39, 18.34], [3.97, 9.42, 18.34], [2.54, 12.61, 18.34], [1.66, 8.5, 19.62], [0.51, 11.68, 19.62], [2.68, 10.61, 20.48], [3.83, 7.43, 20.48], [4.07, 11.9, 21.73], [2.44, 8.71, 21.73], [0.37, 9.69, 21.78], [1.81, 6.5, 21.78], [3.82, 7.42, 23.07], [2.69, 10.6, 23.08], [0.53, 11.68, 23.92], [1.64, 8.51, 23.92], [0.31, 7.18, 25.17], [1.86, 10.38, 25.18], [3.93, 9.43, 25.3], [2.58, 12.61, 25.3], [1.64, 8.51, 26.47], [0.52, 11.71, 26.48], [1.87, 10.44, 39.3], [2.59, 9.17, 36.74], [1.87, 10.44, 34.19], [2.58, 9.13, 31.5], [1.95, 10.44, 29.19], [1.87, 0.25, 39.3], [2.59, 11.71, 36.74], [1.87, 0.25, 34.19], [2.58, 11.71, 31.75], [1.93, 0.21, 29.23], [4.04, 11.72, 39.3], [0.42, 10.44, 36.74], [4.04, 11.72, 34.19], [0.41, 10.44, 31.58], [4.11, 11.7, 28.72], [1.87, 2.8, 39.3], [2.59, 1.52, 36.74], [1.87, 2.8, 34.19], [2.58, 1.55, 31.49], [1.89, 2.74, 28.74], [4.04, 1.53, 39.3], [0.42, 0.25, 36.74], [4.04, 1.53, 34.19], [0.41, 0.25, 31.71], [4.09, 1.48, 29.22], [1.87, 5.35, 39.3], [2.59, 4.07, 36.74], [1.87, 5.35, 34.19], [2.58, 4.08, 31.82], [1.9, 5.33, 28.94], [4.04, 4.07, 39.3], [0.42, 2.8, 36.74], [4.04, 4.08, 34.19], [0.41, 2.82, 31.66], [4.05, 4.02, 29.07], [1.87, 7.9, 39.3], [2.59, 6.62, 36.74], [1.87, 7.9, 34.19], [2.58, 6.6, 31.79], [1.9, 7.9, 28.7], [4.04, 6.62, 39.3], [0.42, 5.34, 36.74], [4.04, 6.62, 34.19], [0.42, 5.34, 31.28], [4.05, 6.64, 29.08], [4.04, 9.17, 39.3], [0.42, 7.89, 36.74], [4.04, 9.17, 34.19], [0.41, 7.86, 31.69], [4.1, 9.16, 29.2]], "relaxed_positions_A": [[2.77, 4.19, 6.78], [3.74, 1.01, 6.78], [4.0, 5.56, 8.05], [2.51, 2.38, 8.05], [0.45, 3.32, 8.01], [1.73, 0.13, 8.01], [3.79, 1.05, 9.37], [2.72, 4.24, 9.37], [0.52, 5.33, 10.2], [1.65, 2.14, 10.2], [0.27, 0.84, 11.49], [1.89, 4.02, 11.49], [3.97, 3.05, 11.5], [2.54, 6.23, 11.5], [1.66, 2.13, 12.78], [0.51, 5.31, 12.78], [2.68, 4.24, 13.65], [3.83, 1.06, 13.65], [4.07, 5.54, 14.92], [2.44, 2.35, 14.92], [0.37, 3.32, 14.92], [1.8, 0.13, 14.92], [3.83, 1.06, 16.2], [2.68, 4.24, 16.2], [0.51, 5.31, 17.06], [1.66, 2.13, 17.06], [0.27, 0.83, 18.34], [1.9, 4.02, 18.34], [3.97, 3.05, 18.34], [2.54, 6.24, 18.34], [1.66, 2.13, 19.62], [0.51, 5.31, 19.62], [2.68, 4.24, 20.48], [3.83, 1.06, 20.48], [4.06, 5.54, 21.75], [2.45, 2.35, 21.76], [0.38, 3.32, 21.74], [1.8, 0.14, 21.74], [3.81, 1.05, 23.06], [2.7, 4.23, 23.05], [0.55, 5.32, 23.86], [1.62, 2.13, 23.87], [0.32, 0.82, 25.19], [1.85, 4.0, 25.18], [3.91, 3.04, 25.22], [2.6, 6.23, 25.21], [1.61, 2.16, 26.42], [0.57, 5.34, 26.41], [2.77, 10.56, 6.78], [3.74, 7.38, 6.78], [4.0, 11.93, 8.05], [2.51, 8.74, 8.05], [0.45, 9.69, 8.01], [1.73, 6.5, 8.01], [3.79, 7.42, 9.37], [2.72, 10.61, 9.37], [0.52, 11.7, 10.2], [1.65, 8.51, 10.2], [0.27, 7.21, 11.49], [1.89, 10.39, 11.49], [3.97, 9.42, 11.5], [2.54, 12.6, 11.5], [1.66, 8.5, 12.78], [0.51, 11.68, 12.78], [2.68, 10.61, 13.65], [3.83, 7.43, 13.65], [4.07, 11.91, 14.92], [2.44, 8.72, 14.92], [0.37, 9.69, 14.92], [1.8, 6.5, 14.92], [3.83, 7.43, 16.2], [2.68, 10.61, 16.2], [0.51, 11.68, 17.06], [1.66, 8.5, 17.06], [0.27, 7.2, 18.34], [1.9, 10.39, 18.34], [3.97, 9.42, 18.34], [2.54, 12.61, 18.34], [1.66, 8.5, 19.62], [0.51, 11.68, 19.62], [2.68, 10.61, 20.48], [3.83, 7.43, 20.48], [4.06, 11.91, 21.76], [2.45, 8.72, 21.76], [0.38, 9.7, 21.74], [1.8, 6.51, 21.74], [3.82, 7.42, 23.05], [2.69, 10.6, 23.06], [0.55, 11.69, 23.88], [1.62, 8.51, 23.87], [0.32, 7.18, 25.18], [1.85, 10.37, 25.19], [3.92, 9.42, 25.23], [2.59, 12.6, 25.24], [1.62, 8.52, 26.42], [0.54, 11.71, 26.42], [1.88, 10.43, 39.42], [2.6, 9.15, 36.87], [1.87, 10.43, 34.32], [2.58, 9.14, 31.65], [1.91, 10.43, 29.26], [1.88, 0.24, 39.42], [2.6, 11.7, 36.87], [1.87, 0.24, 34.32], [2.58, 11.7, 31.74], [1.9, 0.23, 29.23], [4.04, 11.7, 39.42], [0.43, 10.42, 36.87], [4.04, 11.7, 34.32], [0.4, 10.43, 31.72], [4.07, 11.7, 28.95], [1.88, 2.78, 39.42], [2.6, 1.51, 36.87], [1.87, 2.79, 34.32], [2.57, 1.53, 31.64], [1.89, 2.77, 29.02], [4.04, 1.51, 39.42], [0.43, 0.23, 36.87], [4.04, 1.51, 34.32], [0.4, 0.24, 31.76], [4.07, 1.5, 29.22], [1.88, 5.33, 39.42], [2.6, 4.05, 36.87], [1.87, 5.33, 34.32], [2.57, 4.07, 31.83], [1.9, 5.33, 29.08], [4.04, 4.06, 39.42], [0.43, 2.78, 36.87], [4.04, 4.06, 34.32], [0.41, 2.8, 31.71], [4.05, 4.04, 29.14], [1.88, 7.88, 39.42], [2.6, 6.6, 36.87], [1.87, 7.88, 34.32], [2.58, 6.6, 31.8], [1.89, 7.89, 29.04], [4.04, 6.61, 39.42], [0.43, 5.33, 36.87], [4.04, 6.61, 34.32], [0.41, 5.33, 31.48], [4.05, 6.62, 29.17], [4.04, 9.15, 39.42], [0.43, 7.88, 36.87], [4.04, 9.16, 34.32], [0.41, 7.87, 31.75], [4.07, 9.16, 29.16]], "largest_force_eV_per_A": 0.066}, "notes_on_the_results": {"known_limit": "Against measurements of liquid metals on crystals with a gap, this method's works of separation did worse than predicting no change. They are those of ideal, clean faces, and can be many times the measured ones, above all on diamond, SiC and nitrides. "}, "run_times": ["structure search with the learned potential PET-MAD and D3 (146 atoms): 259 s on 16 vCPUs (AMD EPYC).", "r²SCAN+rVV10 potentials and edges of a bulk crystal in our DFT code (16 atoms): 5 s on 16 vCPUs (AMD EPYC).", "HSE06 band edges of a bulk crystal in our DFT code (16 atoms): 9 s on 16 vCPUs (Intel Xeon).", "r²SCAN+rVV10 relaxation of a slab in our DFT code, 3 runs (50 to 146 atoms): 154 to 407 s each on 16 vCPUs (Intel Xeon).", "r²SCAN+rVV10 single point of a slab in our DFT code (146 atoms): 201 s on 60 vCPUs (Intel Xeon).", "r²SCAN+rVV10 single point of a slab in our DFT code, 2 runs (50 to 96 atoms): 93 to 153 s each on 16 vCPUs (Intel Xeon)."]}